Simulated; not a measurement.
{"property": "ideal shear strength", "host": "Ti2AlN", "host_structure": "MAX-phase", "load": "shear on (0 0 0 1) along [1 -1 0 0]", "series": ["Ideal strengths of MAX-phase Ti2AlN", "The ideal strength of MAX-phase crystals in shear on (0 0 0 1) along [1 -1 0 0]"], "definition": "The crystal's (0 0 0 1) planes, whose normal is z, are sheared evenly towards [1 -1 0 0], which is x, with its atoms and the other five stresses relaxed. The ideal strength is the first peak of the true stress against the engineering strain, along a path that keeps the cell's periodicity and the symmetry that the load leaves. It is an upper bound for a crystal with no defects, and real ones usually fail far below it.", "method": "r²SCAN, PBEsol and RPBE each relaxed the crystal and followed its own path, in VASP 6.6.1 (a patched build), in a cell of 8 atoms with 1,024 k-points and Methfessel–Paxton smearing of 0.2 eV. All values are from plane waves to 600 eV and the PAW datasets Ti_sv_GW, Al and N_GW_new. Stresses were corrected for the basis's Pulay stress. An optimiser of ours relaxed whatever the load's symmetry leaves free, until what was left should change the stress by about 1% or 0.02 GPa, though a point, even the peak, can be some 6% high where the crystal is about to give way. The highest point was then nudged, within that symmetry, and relaxed again more tightly. A fall of under 2% or 0.12 GPa isn't counted as a peak. The peak is the highest calculated point, so its strain can be off by half a step, and its stress can be about 2% low. The runs had no spin, and at the highest stress a start from parallel moments found no lower state. r²SCAN's path was tested near its highest stress, and further back if it was unstable there. The test took the phonons by finite displacements (Phonopy), at the 2 wavevectors of a supercell of 16 atoms with 567 k-points, and long waves in every direction from the elastic constants under that stress. It misses instabilities at other wavevectors, and any that has healed by that strain. Wavevectors are in the conventional cell's reciprocal vectors. There is no spin–orbit coupling, zero-point motion or temperature.", "known_errors": "On the cases calculated so far, the main method missed its check against published measurements, most of them taken from abstracts or at second hand: a crystal's lowest limit in shear differed from the stress at an indenter's first pop-in by 38% (1.9 GPa) at the median of 22 crystals, and was the higher in 12, and the order was right in 83% of the pairs whose measurements differ by over 30%. In a sample of cases, a finer k-mesh with less smearing moved most peaks by under 1%, but several metals' by up to 7%. Where a curve pauses, the mesh can also decide whether that pause counts as the first peak, and so change the value severalfold. Single points in a second code, our DFT code, on the same structures gave most peak stresses within 2%, and all over 1 GPa within 6%. A metal's first slope is less certain than its peak. ", "peak_stress_GPa": {"r2SCAN": 12.7, "PBEsol": 12.0, "RPBE": 11.0}, "agreement": "The methods span 1.7 GPa, or 14% of their mean size.", "strain_at_the_peak_percent": {"r2SCAN": 12.2, "PBEsol": 12.2, "RPBE": 12.7}, "how_the_path_ends": {"r2SCAN, PBEsol and RPBE": "The stress passes through a smooth peak."}, "earlier_instability": "In r²SCAN no tested phonon or long wave is clearly unstable at a strain of 12.2%, where the stress is 100% of its highest.", "peak_stress_over_modulus_under_this_load_r2SCAN": 0.091, "unstrained_crystal": {"space_group": "P6_3/mmc (194)", "conventional_cell_to_which_the_indices_refer": {"r2SCAN": {"a_ang": 2.976, "c_ang": 13.617, "gamma": 120.0}, "PBEsol": {"a_ang": 2.964, "c_ang": 13.541, "gamma": 120.0}, "RPBE": {"a_ang": 3.012, "c_ang": 13.735, "gamma": 120.0}}, "modulus_under_this_load_from_the_elastic_constants_r2SCAN_GPa": 139, "the_same_from_a_parabola_through_the_path's_first_three_points_r2SCAN_GPa": 140, "structure_r2SCAN": {"cell_ang": [[2.577, 1.488, 0.0], [-2.577, 1.488, 0.0], [0.0, 0.0, 13.617]], "atoms_ang": ["Ti -0.859 1.488 7.974", "Ti 0.859 1.488 1.165", "Ti 0.859 1.488 5.643", "Ti -0.859 1.488 12.452", "Al -0.859 1.488 3.404", "Al 0.859 1.488 10.213", "N 0.000 0.000 0.000", "N 0.000 0.000 6.808"]}}, "path_r2SCAN": {"columns": ["strain_percent", "stress_GPa", "energy_meV_per_atom", "volume_change_percent", "strain_along_z_percent", "the_Ti–Al_bond_that_stretches_most_ang"], "rows": ["0.0 | 0.0 | 0.0 | 0.0 | 0.0 | 2.822", "1.4 | 1.94 | 1.1 | 0.0 | 0.0 | 2.846", "3.5 | 4.77 | 6.9 | 0.1 | 0.1 | 2.889", "7.0 | 9.03 | 26.8 | 0.4 | 0.6 | 2.978", "10.5 | 12.1 | 57.4 | 0.8 | 1.2 | 3.105", "12.2 | 12.7 | 75.2 | 1.1 | 1.5 | 3.196", "12.7 | 12.7 | 80.1 | 1.1 | 1.6 | 3.227", "13.1 | 12.6 | 84.4 | 1.2 | 1.6 | 3.254", "13.6 | 12.5 | 88.8 | 1.2 | 1.7 | 3.283", "14.0 | 12.1 | 93.3 | 1.3 | 1.8 | 3.322"]}, "tests_of_stability_r2SCAN": {"columns": ["strain_percent", "lowest_phonon", "stiffness_of_the_softest_long_wave_GPa"], "rows": ["12.2 | 0.42 THz at q = (0, 0, 0.5) | 9.1"]}, "path_PBEsol_strain_percent_and_stress_GPa": "0.0 0.0; 1.4 1.89; 3.5 4.63; 7.0 8.78; 8.8 10.3; 10.5 11.5; 12.2 12.0; 13.1 11.8; 14.0 11.0", "path_RPBE_strain_percent_and_stress_GPa": "0.0 0.0; 1.4 1.71; 3.5 4.2; 7.0 7.92; 8.8 9.4; 10.5 10.5; 12.2 11.0; 12.7 11.0; 13.1 11.0; 13.6 10.8; 14.0 10.5; 17.5 -0.44", "at_the_highest_stress_r2SCAN": {"space_group": "C2/m (12)", "stresses_xx_yy_zz_yz_xz_xy_GPa_tension_positive": [-0.02, -0.02, -0.03, 0.0, 12.7, 0.0], "bonds_in_the_cell_with_their_lengths_unstrained_and_here_ang": ["2 Ti–Al: 2.82 to 3.20", "4 Ti–Al: 2.82 to 2.91", "2 Ti–N: 2.08 to 2.12", "4 Ti–N: 2.08 to 2.11", "2 Al–Al: 2.98 to 2.98", "4 Al–Al: 2.98 to 2.96", "4 Ti–N: 2.08 to 2.05", "4 Ti–Al: 2.82 to 2.76", "2 Ti–N: 2.08 to 2.02", "2 Ti–Al: 2.82 to 2.73"], "structure": {"cell_ang": [[2.563, 1.49, 0.0], [-2.563, 1.49, 0.0], [1.668, 0.0, 13.817]], "atoms_ang": ["Ti 0.044 1.490 8.078", "Ti 0.917 1.490 1.171", "Ti 1.624 1.490 5.739", "Ti 0.751 1.490 12.647", "Al -0.596 1.490 3.440", "Al 2.264 1.490 10.377", "N 0.000 0.000 0.000", "N 0.834 0.000 6.909"]}}, "run_times": ["r²SCAN relaxation of the crystal, in VASP (8 atoms): 540 s on 32 vCPUs (AMD EPYC).", "r²SCAN relaxations along the path, in VASP, 4 runs (8 atoms): 1,269 to 1,757 s each on 32 vCPUs (AMD EPYC, Intel Xeon).", "r²SCAN single point at the peak, and a trial of moments, in VASP (8 atoms): 549 s on 32 vCPUs (AMD EPYC).", "r²SCAN phonons and stiffness of the unstrained crystal, in VASP (32 atoms): 13,838 s on 32 vCPUs (AMD EPYC).", "r²SCAN phonons and stiffness of the strained crystal, in VASP (16 atoms): 17,046 s on 32 vCPUs (Intel Xeon).", "PBEsol relaxation of the crystal, in VASP (8 atoms): 141 s on 32 vCPUs (AMD EPYC).", "PBEsol relaxations along the path, in VASP (8 atoms): 1,220 s on 32 vCPUs (AMD EPYC).", "RPBE relaxation of the crystal, in VASP (8 atoms): 120 s on 32 vCPUs (AMD EPYC).", "RPBE relaxations along the path, in VASP, 2 runs (8 atoms): 779 to 1,706 s each on 32 vCPUs (AMD EPYC)."]}